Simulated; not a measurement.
{"property": "energy of slip along a plane", "host": "Os", "host_structure": "hcp", "slip": "slip by 1/3[-1 2 -1 0] on (1 0 -1 0)", "condition": "+3% of normal strain", "series": ["The slip by 1/3[-1 2 -1 0] on (1 0 -1 0) in hcp Os, by normal strain"], "definition": "It's the generalised stacking-fault energy: the excess over the perfect crystal, for each unit of area, as the crystal above a plane slips on that below. Its highest value is the unstable fault energy, and isn't a dislocation's Peierls barrier. On the straight path the atoms and the cell relax only along the normal. Its second half mirrors its first. On the free path they also relax sideways, at right angles to the vector. No atom relaxes along the vector, and the plane keeps its smallest cell, so a lower route may exist. The strain lies along the normal, with the plane's lattice held. Every functional's energy is at r²SCAN's constant normal stress, and counts the work done against that, which is most of the strain's effect, so their agreement on it says little.", "method": "r²SCAN, with plane waves and PAW, in a leaning periodic cell of 18 atoms with no vacuum, and one slip plane in its 22 Å. The learned potential PET-MAD mapped 121 shifts, up to 1.0 Å to either side of the straight path, in the unstrained neutral crystal. Its lowest route gave the free path's starts. The plane waves faded out smoothly about a cutoff of 540 eV, with Gaussian smearing of 0.2 eV, and energies are taken to zero width. It was relaxed on 17×11×2 k-points, and its energy is on 31×20×4. The DFT code's search for lower electronic states ran on each final structure, and included magnetic ones. PBEsol, RPBE and LDA repeated the highest points as single points on r²SCAN's structures, at 330, 330 and 330 eV. The structures were scaled by 0.997 for PBEsol, 1.010 for RPBE and 0.992 for LDA, which brings the pure host to that functional's own volume. There is no spin–orbit coupling, and no vibration or temperature. Neighbours are listed out to 3.26 Å, or to 1.22 times the nearest one's distance if that is more.", "known_errors": "The energy of slip hasn't been checked against measurements. Cells half as long again moved six curves' tops by 0.3% on average. A search on a wider grid, with about four times the points, found no lower unbroken path for any of 20 curves drawn at random. The effect of strain or of carriers hasn't been checked against measurements.", "doubts": ["Some of these results are doubtful; see the notes after them."], "geometry_r2SCAN": {"vector_in_the_printed_cells_ang": [-2.738, 0.0, 0.0], "its_length_ang": 2.738, "gap_between_the_atomic_planes_ang": 1.622}, "straight_path": {"highest_energy_mJ_per_m2": {"r2SCAN": 1133, "PBEsol": 1149, "RPBE": 984, "LDA": 1185}, "agreement": "The methods agree on the sign. They span 201, or 18% of their mean size.", "its_share_of_the_vector": 0.38, "steepest_slope_r2SCAN_GPa": 17.99, "curve_r2SCAN": {"share_of_the_vector": [0.1, 0.2, 0.3, 0.38, 0.4, 0.5], "energy_mJ_per_m2": [262, 739, 1066, 1133, 1130, 1088], "restoring_stress_GPa": [16.44, 16.12, 6.72, -0.14, -1.32, 0.0], "expansion_along_the_normal_ang": [0.03, 0.11, 0.19, 0.22, 0.23, 0.24], "shortest_distance_across_the_plane_ang": ["Os–Os 2.73", "Os–Os 2.72", "Os–Os 2.72", "Os–Os 2.70", "Os–Os 2.70", "Os–Os 2.67"]}, "at_the_highest_point_r2SCAN": {"on_the_coarser_mesh_mJ_per_m2": 1129, "nearest_inequivalent_atoms": [{"element": "Os", "height_ang": -4.17, "neighbours_ang": "4 Os at 2.686, 2 Os at 2.710, 4 Os at 2.737, 2 Os at 2.822", "bader_charge_e": 0.0}, {"element": "Os", "height_ang": -3.35, "neighbours_ang": "2 Os at 2.654, 4 Os at 2.686, 2 Os at 2.738, 4 Os at 2.818", "bader_charge_e": 0.02}, {"element": "Os", "height_ang": -1.8, "neighbours_ang": "2 Os at 2.654, 1 Os at 2.703, 4 Os at 2.717, 4 Os at 2.737", "bader_charge_e": 0.0}, {"element": "Os", "height_ang": -0.88, "neighbours_ang": "1 Os at 2.703, 4 Os at 2.717, 2 Os at 2.738, 2 Os at 2.819, 2 Os at 2.975, 2 Os at 3.264", "bader_charge_e": -0.01}], "cell_ang": [[2.738, 0.0, 0.0], [0.0, 4.318, 0.0], [0.329, 0.0, 22.203]], "atoms_ang": ["Os 2.738 3.238 0.704", "Os 1.369 1.079 1.523", "Os 1.369 3.238 3.131", "Os 2.738 1.079 3.960", "Os 2.738 3.238 5.599", "Os 1.369 1.079 6.423", "Os 1.369 3.238 7.967", "Os 2.738 1.079 8.887", "Os 1.698 3.238 10.650", "Os 0.329 1.079 11.570", "Os 0.329 3.238 13.114", "Os 1.698 1.079 13.939", "Os 1.698 3.238 15.577", "Os 0.329 1.079 16.407", "Os 0.329 3.238 18.014", "Os 1.698 1.079 18.833", "Os 1.698 3.238 20.458", "Os 0.329 1.079 21.282"]}}, "free_path": {"highest_energy_mJ_per_m2": {"r2SCAN": 1097, "PBEsol": 1111, "RPBE": 956, "LDA": 1144}, "agreement": "The methods agree on the sign. They span 188, or 17% of their mean size.", "its_share_of_the_vector": 0.68, "curve_r2SCAN": {"share_of_the_vector": [0.1, 0.2, 0.3, 0.4, 0.5, 0.6, 0.68, 0.7, 0.8, 0.9], "energy_mJ_per_m2": [262, 739, 1066, 917, 739, 917, 1097, 1066, 739, 262], "restoring_stress_GPa": [16.48, 16.11, 6.77, -10.97, 0.0, 10.97, -4.74, -6.77, -16.11, -16.48], "expansion_along_the_normal_ang": [0.03, 0.11, 0.18, 0.22, 0.23, 0.22, 0.2, 0.18, 0.11, 0.03], "move_to_the_side_ang": [0.0, 0.0, 0.0, -0.57, -0.62, -0.57, 0.0, 0.0, 0.0, 0.0], "shortest_distance_across_the_plane_ang": ["Os–Os 2.73", "Os–Os 2.72", "Os–Os 2.72", "Os–Os 2.61", "Os–Os 2.68", "Os–Os 2.61", "Os–Os 2.72", "Os–Os 2.72", "Os–Os 2.72", "Os–Os 2.73"]}, "at_the_highest_point_r2SCAN": {"on_the_coarser_mesh_mJ_per_m2": 1091, "nearest_inequivalent_atoms": [{"element": "Os", "height_ang": -4.16, "neighbours_ang": "4 Os at 2.686, 2 Os at 2.713, 4 Os at 2.740, 2 Os at 2.824", "bader_charge_e": 0.0}, {"element": "Os", "height_ang": -3.33, "neighbours_ang": "2 Os at 2.658, 4 Os at 2.686, 2 Os at 2.738, 2 Os at 2.798, 2 Os at 2.822", "bader_charge_e": 0.02}, {"element": "Os", "height_ang": -1.78, "neighbours_ang": "2 Os at 2.658, 4 Os at 2.707, 1 Os at 2.718, 4 Os at 2.740", "bader_charge_e": 0.0}, {"element": "Os", "height_ang": -0.89, "neighbours_ang": "4 Os at 2.707, 1 Os at 2.718, 2 Os at 2.738, 2 Os at 2.798, 2 Os at 2.934", "bader_charge_e": -0.01}, {"element": "Os", "height_ang": 3.33, "neighbours_ang": "2 Os at 2.658, 4 Os at 2.686, 2 Os at 2.738, 2 Os at 2.798, 2 Os at 2.821", "bader_charge_e": 0.02}], "cell_ang": [[2.738, 0.0, 0.0], [0.0, 4.318, 0.0], [-0.493, -0.001, 22.178]], "atoms_ang": ["Os 0.000 3.301 0.705", "Os 1.369 1.142 1.526", "Os 1.369 3.301 3.132", "Os 0.000 1.142 3.959", "Os 0.000 3.301 5.602", "Os 1.369 1.142 6.426", "Os 1.369 3.301 7.976", "Os 0.000 1.142 8.866", "Os 0.876 3.300 10.649", "Os 2.245 1.142 11.539", "Os 2.245 3.300 13.089", "Os 0.876 1.142 13.913", "Os 0.876 3.300 15.556", "Os 2.245 1.142 16.383", "Os 2.245 3.300 17.989", "Os 0.876 1.142 18.811", "Os 0.876 3.300 20.436", "Os 2.245 1.142 21.258"]}}, "perfect_crystal_r2SCAN": {"space_group": "P6_3/mmc (194)", "unstrained_cell_to_which_the_indices_refer": {"a_ang": 2.738, "b_ang": 2.738, "c_ang": 4.318, "alpha": 90.0, "beta": 90.0, "gamma": 120.0}, "bulk_modulus_at_fixed_shape_and_sites_GPa": 427, "stress_xx_yy_zz_GPa_tension_positive": [6.2, 6.5, 20.7], "atoms": [{"element": "Os", "neighbours_ang": "4 Os at 2.685, 2 Os at 2.700, 2 Os at 2.738, 4 Os at 2.800", "bader_charge_e": 0.0}]}, "notes_on_the_results": {"doubts": ["The free path has a cusp or a jump between two of its points, so its true top may lie between them."]}, "run_times": ["r²SCAN relaxation of the perfect crystal, in the DFT code (2 atoms): 24 s on 8 vCPUs (AMD EPYC).", "a search of paths of slip on the learned potential PET-MAD (10 atoms): 45 s on 16 vCPUs (AMD EPYC).", "r²SCAN single points of the perfect crystal, in the DFT code, in which at least one calculation stopped for want of memory (18 atoms): 2,222 s on 8 vCPUs (Intel Xeon).", "r²SCAN relaxations and single points along a slip, in the DFT code, 2 runs (18 atoms): 785 to 4,537 s each on 16 vCPUs (AMD EPYC 9755, Intel Xeon 6975P-C).", "r²SCAN relaxations and single points along a slip, in the DFT code, in which at least one calculation stopped for want of memory, 3 runs (18 atoms): 1,764 to 16,037 s each on 16 vCPUs (AMD EPYC 9755, Intel Xeon 6975P-C).", "PBEsol search for the perfect crystal's volume, in the DFT code (2 atoms): 12 s on 8 vCPUs (AMD EPYC).", "PBEsol single points on r²SCAN's structures, in the DFT code (18 atoms): 33 s on one H100.", "RPBE search for the perfect crystal's volume, in the DFT code (2 atoms): 15 s on 8 vCPUs (AMD EPYC).", "RPBE single points on r²SCAN's structures, in the DFT code (18 atoms): 35 s on one H100.", "LDA search for the perfect crystal's volume, in the DFT code (2 atoms): 12 s on 8 vCPUs (AMD EPYC).", "LDA single points on r²SCAN's structures, in the DFT code (18 atoms): 31 s on one H100."]}